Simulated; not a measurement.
{"film": "amorphous InGaZnO₄ (cooled at 270 K/ps)", "defect": "one Cl in place of an O", "series": "Cl atoms in place of O in amorphous InGaZnO₄ (cooled at 270 K/ps), from site to site", "method": "Plane-wave PAW DFT in our DFT code, at the one k-point (¼, ¼, ¼) and at the film's own fixed lattice. r²SCAN found the structures, with the middle of a smooth cutoff at 330 eV in the searches and then at 540 eV. HSE06, DD-PBE0 and HISS are single points at those structures, at 510 eV. DD-PBE0 has 1/ε∞ = 0.279 of exact exchange, by the film's calculated ε∞, and HISS is a double range-separated hybrid. An even number of electrons was relaxed without spin, and then tested for a lower magnetic state in r²SCAN, but not in the hybrids. \"HSE06, relaxed\" is no single point, but has each structure converged again in HSE06. At each charge DFT relaxed starting structures about the site. Where a first round of those gave a form of the wanted sort, with an even number of electrons, a learned potential proposed more. The lowest form of that sort was taken, which needn't be the lowest in the cell. Where hops were searched, it then settled, step by step, into any lower minimum that it reaches with its charge kept, either over less than 0.2 eV or, if that minimum is no hop away, by a way no higher than its lowest hop. The film wasn't annealed about it. At +1 it's the ion Cl⁻ at the chosen O's site, or within 2.5 Å of it. At −1, r²SCAN searched for a form that traps two further electrons on metals, of which one lies within 4.2 Å of that site or of the ion. Where there is none, or the level (+1/−1) lies over the conduction edge, it's a shallow donor as far as this search shows, and any such trap is at most metastable. Its starts had the ion at or beside its site, so that form and level are for an ion that has had no time to diffuse away. Parting into a neutral vacancy and a distant ion is often lower, and is estimated apart, where both were calculated. That adds the vacancy's formation energy to that of the added ion that is its cell's lowest in r²SCAN, with no interaction or barrier. Charge 0 wasn't searched, since all three traps of one electron that we tested gave it to the band in a larger cell. A hop moves the defect by over 1.5 Å, or changes which anions are bonded to each other. It keeps its charge all the way, and in r²SCAN has a barrier back of at least 0.15 eV. Ways on which the charge leaves for a band weren't aimed at, and don't count. A move of under 2.5 Å counts only if the ion both loses a metal and gains one. Changing places with an O was hardly searched. A hop may only cross the void that it's in, and leaving that can take several times as much, so the lowest doesn't show how mobile it is. Its hops were aimed at places between the film's atoms. Most leave its own site vacant, though an O may move in. Those by way of a second vacancy, which may be far lower, weren't searched. A hop's barrier is r²SCAN's highest saddle over the start, with no zero-point energy or correction for images. Where it has several, those within 0.1 eV of that one were tested too, and some lower ones, as where its prefactor is large. Its rate adds the waiting time over any of them that lengthens the wait by a quarter or more in some method. An untested one may still be the slowest. A rate is along that one way, and counts no time in any minimum but the start. A hop's end may fall further. A single hop may be undone, so these aren't the activation energies of diffusion. Climbing-image nudged elastic bands (NEBs) ran towards the likeliest neighbouring minima. A saddle was sought at each hump, and any that converged was relaxed down both sides, until saddles, or NEBs with no hump, joined the two ends, or a few rounds had run. The lowest hops found are given, with each sort of end in turn. Rates are from harmonic transition-state theory with quantum modes and no thermal expansion, times Skodje and Truhlar's tunnelling factor for a parabolic barrier. A prefactor is one saddle's rate divided by exp(−barrier/kT), so it includes the zero-point energy, which the barrier leaves out. Every method's rate has r²SCAN's prefactor, in which any other mode within 15 cm⁻¹ of zero counts as 15. The modes are the whole cell's, at the lower cutoff. Structures and charges are r²SCAN's. A way that was still unjoined after a few rounds of NEBs was dropped, unless those put it under every joined hop, in which case more were run. In, Ga and Zn count as bonded to O, F or N within 2.65, 2.35 and 2.5 Å, and to Cl within 0.35 more. Two anions are bonded within 2.1 Å, or 2.3 with Cl. A metal's count of O leaves out an added O₂. Its bond to O is broken or made if it passes that length by 0.15 Å on both sides.", "film's_making": "The film is modelled by 8 cubic, periodic and stoichiometric cells of 168 atoms, with no surface and no hydrogen of their own. A learned potential cooled each from a melt, at 270 K/ps from 1,900 to 700 K, at no pressure. r²SCAN relaxed the cells to zero pressure, though a cube keeps a shear stress of about 1 GPa, and aged them: it put a vacancy (neutral, and +2) or a proton at each O, or a hydride beside each metal atom, relaxed, undid that and relaxed again, and kept any form that was over 0.04 eV lower with no O–O or metal–metal bond. A wider search can still find lower ones. A sputtered or ALD film isn't made so, and its structure may differ.", "known_errors": "At 14 sites of seven such defects in two compositions, r²SCAN's search was repeated with about twice the starts and paths. Two, of F and Cl in an O's place, found lower starts and hadn't ended. Of the others' 14 lowest barriers, eight stayed within 0.05 eV, and six fell, by 3 to 23%, so a lower hop is often missed. Converged again in cells four times as large, in r²SCAN at the lower cutoff, 13 barriers moved by 0.06 eV (root mean square; 4% of their mean), and one of them by about 20%. Another, which moves 26 atoms, didn't converge there. At the same structures, 94 r²SCAN barriers, none of them O₂'s, differed in VASP by 0.05 eV (root mean square; 4% of their mean), and the oxide ion's by 9%. Against the RPA at the same structures, 131 barriers of F, Cl, N₂ and the oxide ion differed by 8% in r²SCAN, 4% in HSE06, 5% in DD-PBE0 and 14% in HISS (root mean squares, over their mean of 1.3 eV). These defects' prefactors weren't tested, and nor was the harmonic approximation.", "lab_check": "We know of no measured barrier or rate that is surely this defect's, so these values are unchecked.", "cell": {"atoms": "In24 Ga24 Zn24 O96", "side_Å": 12.91, "film's_density_g/cm³": 5.75}, "site": "cell 5, site 122 (InGa2), an O that was chosen at random, apart from its cell's others", "charges": [{"charge": "+1", "start": {"it_is": "a chloride ion", "its_anions": [{"atom": "Cl", "its_metals_(and_how_many_O_each_has)": "Ga at 2.32 Å (4 O), Ga at 2.33 Å (4 O), In at 2.93 Å (4 O)", "Bader_charge_e": -0.63}]}, "search": "72 relaxations at neighbouring places, 58 NEBs and 47 saddles, some of which may be the same", "hops": [{"hop": "Cl moves to another place", "its_move_Å": 1.67, "its_metals": {"kept": "In", "lost": "Ga2", "gained": "InZn"}, "from_its_site_at_the_start_and_the_end_Å": [1.0, 2.4], "an_O_ends_within_1_Å_of_where_it_was": false, "saddles_on_the_way": 1, "film's_change": {"furthest_move": "Cl by 1.67 Å", "move_over_0.5_Å": "1 Cl, 4 O and 1 Ga", "bonds_broken": "1 In–O, 3 Ga–O and 1 Zn–O", "bonds_made": "1 In–O and 3 Ga–O"}, "saddle": {"its_unstable_mode_moves_most": "O", "its_anions": [{"atom": "Cl", "its_metals_(and_how_many_O_each_has)": "Ga at 2.48 Å (4 O), Ga at 2.52 Å (4 O), In at 2.82 Å (4 O)", "Bader_charge_e": -0.67}], "moving_O's_metals": "Ga at 1.90 Å (4 O), Ga at 1.92 Å (5 O), Ga at 2.29 Å (5 O)", "atoms_within_3.5_Å_of_the_moving_O_xyz": "O 0.00 0.00 0.00; Ga -0.62 0.00 1.79; Ga 1.02 -0.59 -1.51; Ga 1.77 1.32 0.60; O 0.36 1.61 1.95; O -0.74 -0.13 -2.51; In -0.62 -2.58 0.12; O 2.55 0.31 -0.71; Ga -2.28 -0.39 -1.35; O 0.03 -1.77 2.07; O 1.12 -2.36 -1.00; O -2.47 1.53 -1.04; Cl -2.79 -1.00 1.00; O -2.01 -2.30 -1.38", "imaginary_wavenumber_cm⁻¹": 178}, "end": {"it_is": "a chloride ion", "its_anions": [{"atom": "Cl", "its_metals_(and_how_many_O_each_has)": "Zn at 2.44 Å (4 O), In at 2.61 Å (4 O), In at 2.71 Å (5 O)", "Bader_charge_e": -0.67}]}, "end_over_the_start_eV": {"r²SCAN": -0.67, "HSE06": -0.64, "DD-PBE0": -0.65, "HISS": -0.69, "HSE06, relaxed": -0.65}, "barrier_eV": {"r²SCAN": 0.44, "HSE06": 0.5, "DD-PBE0": 0.53, "HISS": 0.68}, "barrier's_range_across_methods": {"eV": 0.25, "percent_of_their_mean": 46}, "zero-point_change_eV": -0.05, "rates": {"100 °C": {"prefactor_THz": 45.0, "log10_of_the_rate_per_second": {"r²SCAN": 7.8, "HSE06": 6.9, "DD-PBE0": 6.5, "HISS": 4.4}, "range_in_decades": 3.3}, "250 °C": {"prefactor_THz": 37.0, "log10_of_the_rate_per_second": {"r²SCAN": 9.4, "HSE06": 8.7, "DD-PBE0": 8.5, "HISS": 7.0}, "range_in_decades": 2.4}, "400 °C": {"prefactor_THz": 33.0, "log10_of_the_rate_per_second": {"r²SCAN": 10.3, "HSE06": 9.8, "DD-PBE0": 9.6, "HISS": 8.4}, "range_in_decades": 1.8}}, "notes": ["At the saddle, relaxing in HSE06 led to another structure, with a move of 0.6 Å, so that has no value."]}], "barriers_of_the_other_hops_that_were_found,_in_r²SCAN_at_the_lower_cutoff_eV": [0.72, 2.75, 3.34], "notes": ["While its hops were searched, it settled 0.19 eV under the first search's lowest form, in r²SCAN, and they start from there.", "r²SCAN's search also met a minimum 2.69 eV under the start, with the defect 2.1 Å away and 43 of the atoms moved by over 0.5 Å. That may be a gain of the film's own."]}], "note_on_the_runs": "A run of rough relaxations has up to four, with the time of all and the steps of the longest.", "run_times": ["rough r²SCAN relaxations of a search, in our DFT code, 20 runs (168 atoms): 364 to 2,555 s each on 4 vCPUs (AMD EPYC, Intel Xeon).", "rough r²SCAN bands, with their saddles and descents, in our DFT code, 58 runs (168 atoms): 194 to 10,569 s each on 4 vCPUs (AMD EPYC, Intel Xeon).", "r²SCAN saddle search and single point, in our DFT code (168 atoms): 428 s on 8 vCPUs (Intel Xeon).", "single points in HSE06, DD-PBE0, HISS, with the search for lower states, in our DFT code, 2 runs (168 atoms): 45 to 47 s each on one H100.", "HSE06 saddle search and single point, in our DFT code (168 atoms): 61 s on one H100.", "r²SCAN relaxation and single point, in our DFT code (168 atoms): 170 s on 8 vCPUs (AMD EPYC).", "HSE06 relaxation and single point, in our DFT code (168 atoms): 25 s on one H100.", "the whole cell's rough r²SCAN force constants, by finite differences, in our DFT code, 2 runs (168 atoms): 183 to 204 s each on one H100."]}